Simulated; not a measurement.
{"formula": "Ta3Mn8In", "space_group": "P3m1", "property": "plasma frequency and Fermi velocity", "method": {"name": "r²SCAN", "program": "The DFT code and BoltzTraP2 26.3.1", "known_error": "In our tests on 28 metals, its plasma frequencies missed the measured ones by 13% in the median and were mostly too high, most of all in the magnets Fe and FeSn, at 1.7 and 2.6 times the measured."}, "notes": ["BoltzTraP2 interpolated the bands from 1334 irreducible k-points. The sums over the Fermi surface are at 300 K, without spin–orbit coupling, averaged over magnetic domains. The plasma frequency is Drude's, unscreened. All electrons are taken to have one mean free path λ, which isn't calculated. Correlations that make electrons heavier are left out.", "These are the figures of the magnetic order that is given, and can change much with that order.", "The remaining notes are on the crystal's structure and ground state.", "r²SCAN can give a metal moments that are too large, or that the real one lacks, and can choose the wrong order.", "r²SCAN's large moments on Mn made several metals' volumes over 5% too large in our tests."], "caution": "The crystal's structure or ground state is in some doubt; see the notes after the results.", "structure": {"cell": {"a": 4.964, "c": 8.062}, "sites": [["Ta", "1a", 0, 0, 0], ["Ta", "1a", 0, 0, 0.358], ["Ta", "1b", "1/3", "2/3", 0.4925], ["Mn", "1c", "2/3", "1/3", 0.4165], ["Mn", "1c", "2/3", "1/3", 0.9221], ["Mn", "3d", 0.4954, 0.5046, 0.1754], ["Mn", "3d", 0.8378, 0.1622, 0.6667], ["In", "1b", "1/3", "2/3", 0.8607]], "relaxed_in": "r²SCAN", "starting_structure": "a guess, made by putting other elements into another crystal's structure, and relaxing or resizing it with learned potentials"}, "values": {"plasma_frequency_eV": 1.05, "rms_fermi_velocity_1e5_m_per_s": 0.97, "resistivity_times_mean_free_path_1e-16_ohm_m2": 48.1, "lowest_plasma_frequency_eV": 1.0, "highest_plasma_frequency_eV": 1.14, "resistivity_times_mean_free_path_along_best_axis_1e-16_ohm_m2": 43.9, "resistivity_times_mean_free_path_along_worst_axis_1e-16_ohm_m2": 50.5}, "ground_state": {"method": "r²SCAN", "program": "dft", "energy_above_hull_meV_per_atom": 37, "magnetic_order": "antiferromagnetic"}, "notes_on_the_results": {"notes": ["The plasma frequency is 1.00 eV in the ab plane and 1.14 along c, with a root mean square of 1.05. On their own k-mesh, these sums have 0.65 states per eV and atom at the Fermi level.", "The resistivity times λ is 50.5 × 10⁻¹⁶ Ω m² in the ab plane and 43.9 along c, with a harmonic mean of 48.1.", "The remaining notes are on the crystal's structure and ground state.", "A non-collinear magnetic order, of which none was calculated, is likely to be lower.", "In its magnetic order, a distortion strains the crystal by up to 1.0% and shifts atoms by up to 0.06 Å, which is averaged out in the structure that is given."]}, "run_times": {"this_property": ["r²SCAN single point with band energies, 15 runs (24 atoms, 240 k-points, spin-polarised): from 1.7 min (bands at 160 k-points) to 5.6 min (bands at 267 k-points) on 16 vCPUs, summing to 52 min.", "BoltzTraP2, band interpolation and Boltzmann transport, 4 runs (24 atoms): from 6 s (22 bands, 70 irreducible k-points) to 12 s (24 bands, 1,334 irreducible k-points) on 4 vCPUs (Intel Xeon), summing to 34 s.", "Together these used 14 vCPU-hours."]}}